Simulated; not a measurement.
{"formula": "Au3SiP7", "space_group": "P2_1/m", "property": "orbital make-up of the electronic states", "method": {"name": "r²SCAN, with Löwdin's projections of the states", "program": "our DFT code", "known_error": "In our tests on 61 crystals, our DFT code and VASP agreed within 0.05 eV on a centre and 1 point on a share nine times in ten, but another choice of orbitals often changes a share by 10 to 60% of itself, and typically moves a centre by 0.1 eV, or by 0.3 for an early metal's d and 0.7 for a metal's p."}, "notes": ["Our DFT code projects the states on free atoms' orbitals, made orthogonal by Löwdin's method, and our own script averages over energy, so counts and shares are approximate.", "A shell's centre is the mean energy of the middle 80% of its filled states, over all its element's atoms, and its marks are the means around their 10% and 90% points. Its count includes its share of the bonds, so a formally empty shell has one too.", "Energies are from the Fermi level, and states are counted down to −12 eV, or −17 for Si 3p and P 3p. A shell may have gaps between its marks, so its centre is a mean and needn't be a level. Weight in a distant band can pull a mark far out, and the centre too.", "Densities of states are of both spins, and are converged to about 5%, except beside narrow peaks and in dips. Those at the Fermi level are averaged over about 0.1 eV, so beside a steep edge they take in its tail.", "The rest of the states lies in shells that aren't named, such as most elements' outer s, or in no orbital, as between the atoms. Most metals' empty p shells aren't projected on, so their neighbours' counts and shares take in part of that weight.", "These states are calculated without spin–orbit coupling, which would split Au 5d."], "caution": "The crystal's structure or ground state is in some doubt; see the notes after the results.", "structure": {"cell": {"a": 6.201, "b": 10.879, "c": 6.236, "beta": 107.98}, "sites": [["Au", "2e", 0.0644, 0.25, 0.2916], ["Au", "4f", 0.3133, 0.6134, 0.7011], ["Si", "2e", 0.6973, 0.25, 0.9566], ["P", "2e", 0.2985, 0.25, 0.7185], ["P", "4f", 0.1678, 0.08, 0.8254], ["P", "4f", 0.2042, 0.6005, 0.2833], ["P", "4f", 0.2841, 0.0856, 0.1935]], "relaxed_in": "r²SCAN", "starting_structure": "a guess, made by putting other elements into another crystal's structure, and relaxing or resizing it with learned potentials"}, "values": {"filled_shells": {"Au 5d": {"electrons_per_atom": 9.6, "centre_eV": -5.4, "lower_mark_eV": -7.1, "upper_mark_eV": -3.2}, "Si 3p": {"electrons_per_atom": 2.7, "centre_eV": -5.32, "lower_mark_eV": -10.6, "upper_mark_eV": -1.9}, "P 3p": {"electrons_per_atom": 3.5, "centre_eV": -5.34, "lower_mark_eV": -10.6, "upper_mark_eV": -1.6}}, "states_at_the_fermi_level_per_eV_per_atom": 0.022, "mean_states_per_eV_per_atom_in_ranges_from_the_fermi_level": {"−1.5 to 0 eV": 0.21, "−0.3 to 0 eV": 0.052, "0 to 0.3 eV": 0.022, "0 to 1.5 eV": 0.28}, "shares_at_the_fermi_level_percent": {"P 3p": 51, "Au 5d": 17, "Si 3p": 2, "the rest": 30}, "states_at_the_fermi_level_per_eV_per_atom_of_its_element": {"Au 5d": 0.014, "Si 3p": 0.005, "P 3p": 0.018}}, "ground_state": {"method": "r²SCAN", "program": "our DFT code", "energy_above_hull_meV_per_atom": 31, "magnetic_order": "none"}, "notes_on_the_results": {"notes": ["Within 1.5 eV of the Fermi level the density of states, per eV and atom and averaged over about 0.1 eV, is highest (0.57) at the upper end of that range. Within 1.5 eV of the Fermi level it is lowest (0.015) at +0.05 eV.", "The remaining notes are on the crystal's structure and ground state.", "The ground state's bands, in r²SCAN, touch or overlap only slightly, and that functional can close a real gap."]}, "run_times": {"this_property": ["Our DFT code, r²SCAN single point with density of states (22 atoms, 144 k-points, 726-point k-mesh for the density of states): 87 s on 16 vCPUs (AMD EPYC)."]}}